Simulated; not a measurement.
{"material": "R-3m YOF(0001) on Fddd Ag₂SO₄(001)", "family": "junctions of semiconductors and insulators", "design": {"substrate": "Ag2SO4", "film": "YOF", "fit": 1}, "method": "One abrupt interface between two stoichiometric slabs in vacuum, at 0 K, with the film strained to the substrate. Indices are on the axes of each space group's standard setting. Each crystal was relaxed beforehand in r²SCAN+rVV10 in VASP. The learned potential PET-MAD ranked its faces and endings, and with D3 chose the arrangement, and but for magnetic metals and some other magnets set the film's thinning and inner displacements and each slab's far face, which DFT holds as they are. r²SCAN+rVV10 in our DFT code (PAW, 480 eV, dipole correction) relaxed up to 6 Å on each side of the interface, and the same atoms of each slab alone, for up to three pairs of endings. The values are those of the pair with the highest work of separation less the cost of its two cuts, which is the potential's less what the bare slabs gain in DFT. Band edges are those of the unstrained bulk crystals in HSE06, plus any spin–orbit shift from r²SCAN in VASP, lined up by the atoms' potentials in each slab's middle, and followed to the interface along any field there.", "check_against_measurements": {"summary": "The valence offsets were compared with published measurements on 103 pairs, whatever face was measured, and the conduction offsets on 40, many of them derived from measured gaps. They were 0.91 and 0.93 eV off (root mean square). Half of the valence offsets were within 0.38 eV, but 19 missed by over 1 eV, and the worst by 3.9 eV. Sorted afterwards, those with a face that is said to be made neutral by a partly filled plane, or with a warning of a field, did no better than predicting no change, and those with a gap of over 6 eV were about 1.2 eV off. The work and the dipole are unchecked. About a fifth of the library was added after this comparison: most of its magnets, ordered alloys and semimetals, every crystal of over 24 atoms, and those with Pr, Nd or a noble gas.", "properties": {"valence offset": {"bar": "missed, with a mean error in a change of 0.92 eV, against a bar of 0.35 and 1.76 for predicting no change", "least_change_taken_as_resolved": "0.95 eV"}, "conduction offset": {"bar": "missed, with a mean error in a change of 0.70 eV, against a bar of 0.35 and 1.42 for predicting no change", "least_change_taken_as_resolved": "0.95 eV"}}}, "known_limit": "Our DFT code often warns that a k-mesh, which is shifted off Γ, lacks the crystal's symmetry. For 107 bulk crystals with that warning, the HSE06 gaps were within 0.1 eV of VASP's. Its effect on the slabs is untested.", "warnings": ["Nothing tests how far the two crystals would react in time, or whether this interface could be grown. Other faces, endings or oxygen contents can give very different values."], "caution": "Some of these results are doubtful; see the notes after them.", "substrate": {"formula": "Ag2SO4", "space_group": "Fddd", "lattice_lengths_A": [5.774, 10.155, 12.617], "face": "(001)", "cells_in_the_ending": 1, "outer_planes_before_relaxing": "O₂, Ag₂S at 0.9 Å, O₂ at 1.7 Å", "on_the_relaxed_bare_face": "each element's outermost atom lies at a depth of 0.0 Å for O, 1.0 Å for S and 1.0 Å for Ag", "hse06_gap_eV": 3.16, "r2scan_rvv10_gap_without_spin_orbit_coupling_eV": 1.77, "spin_orbit_coupling_included": true, "bare_ionisation_energy_eV": 7.06, "bare_electron_affinity_eV": 3.9}, "film": {"formula": "YOF", "space_group": "R-3m", "lattice_lengths_A": [3.786, 3.786, 18.832], "face": "(0001)", "cells_in_the_ending": 1, "outer_planes_before_relaxing": "F, Y at 1.0 Å, O at 1.6 Å", "on_the_relaxed_bare_face": "each element's outermost atom lies at a depth of 0.0 Å for F, 1.1 Å for Y and 1.6 Å for O", "note": "The lattice lengths are the unstrained crystal's, and the bare levels the strained film's.", "hse06_gap_eV": 6.66, "r2scan_rvv10_gap_without_spin_orbit_coupling_eV": 5.47, "spin_orbit_coupling_included": true, "bare_ionisation_energy_eV": 7.51, "bare_electron_affinity_eV": 0.85}, "fit": "7 cells of YOF(0001) on 3 of Ag₂SO₄(001), with [1-540] along [310], in 88.0 Å² and 252 atoms; the film is strained by +1.4% and −0.1% in the plane and −0.5% along its normal", "values": {"valence_offset_eV": -0.63, "conduction_offset_eV": 2.87, "work_of_separation_J_per_m2": 0.57, "shortest_distance_across_A": 2.25, "interface_dipole_eV": -0.18, "alignment": "straddling (type I), with the lower conduction edge in Ag₂SO₄ and the higher valence edge in Ag₂SO₄"}, "standard_errors": {}, "definitions": {"valence_offset_eV": "The film's valence edge less the substrate's.", "conduction_offset_eV": "The film's conduction edge less the substrate's.", "work_of_separation_J_per_m2": "The energy to part the interface into two relaxed slabs, with the film still strained.", "shortest_distance_across_A": "The shortest distance between an atom of the substrate and one of the film.", "interface_dipole_eV": "How far joining raises the film's levels against the substrate's, from where a common vacuum level puts them."}, "search": ["the learned potential PET-MAD, with D3's dispersion, relaxed 32 placings, and has a work of separation of 0.57 J/m² for this one", "Ag₂SO₄ ends, before relaxing and in one cell of its face, in O₂, Ag₂S at 0.9 Å, O₂ at 1.7 Å", "YOF ends, before relaxing and in one cell of its face, in F, Y at 1.0 Å, O at 1.6 Å"], "other_endings": [], "bonding": "shortest distance across 2.25 Å (F–Ag, the film's atom first); contacts within 1.17 times their covalent radii and 0.7 Å of both atoms' shortest: F–Ag 1.1 per nm² at 2.25 Å, Y–O 3.4 per nm² at 2.46–2.55 Å", "structure": {"cell_A": [[-8.661, -5.078, 0.0], [8.661, -5.078, 0.0], [0.0, 0.0, 50.4]], "symbols": "O O Ag Ag S O O O O Ag Ag S O O O O Ag Ag S O O O O Ag Ag S O O O O Ag Ag S O O O O Ag Ag S O O O O Ag Ag S O O O O Ag Ag S O O O O Ag Ag S O O O O Ag Ag S O O O O Ag Ag S O O O O Ag Ag S O O O O Ag Ag S O O O O Ag Ag S O O O O Ag Ag S O O O O Ag Ag S O O O O Ag Ag S O O O O Ag Ag S O O F Y O O Y F F Y O O Y F F Y O O Y F F Y O O Y F F Y O O Y F F Y O O Y F F Y O O Y F F Y O O Y F F Y O O Y F F Y O O Y F F Y O O Y F F Y O O Y F F Y O O Y F F Y O O Y F F Y O O Y F F Y O O Y F F Y O O Y F F Y O O Y F F Y O O Y F F Y O O Y F F Y O O Y F", "substrate_atoms": 126, "positions_from_the_learned_potential_A": [[-0.6, -3.43, 6.87], [-2.29, -1.66, 6.87], [4.4, -5.85, 7.79], [1.38, -4.27, 7.8], [-1.44, -2.54, 7.7], [-0.57, -1.67, 8.56], [-2.31, -3.4, 8.57], [4.92, -5.94, 10.16], [0.85, -4.21, 10.16], [-0.05, -1.8, 10.94], [-2.84, -3.26, 10.94], [-0.0, -5.08, 11.01], [-0.84, -4.21, 11.87], [6.62, -5.95, 11.87], [-3.49, -3.41, 13.31], [0.6, -1.67, 13.31], [7.22, -5.78, 14.17], [-1.44, -4.38, 14.17], [1.44, -2.54, 14.17], [5.17, -6.75, 15.03], [0.6, -3.41, 15.03], [-0.84, -0.87, 16.46], [-2.04, -4.21, 16.46], [-2.89, -1.84, 17.32], [-0.0, -3.24, 17.32], [2.89, -5.08, 17.32], [2.04, -4.21, 18.18], [3.73, -5.95, 18.18], [-0.74, -3.54, 19.61], [-2.2, -1.6, 19.65], [4.34, -5.98, 20.56], [1.27, -4.33, 20.54], [-1.44, -2.56, 20.49], [-0.46, -1.83, 21.32], [-2.38, -3.31, 21.36], [5.18, -6.52, 23.77], [0.22, -4.36, 22.98], [0.26, -2.21, 23.74], [-2.59, -3.5, 23.83], [-0.24, -5.59, 23.66], [-1.43, -5.3, 24.53], [7.4, -5.52, 23.95], [5.18, -3.43, 6.87], [-5.18, -6.73, 6.87], [-7.15, -5.85, 7.79], [7.15, -4.27, 7.8], [-4.33, -7.62, 7.7], [-3.45, -6.75, 8.56], [3.46, -3.4, 8.57], [-6.63, -5.94, 10.16], [6.63, -4.21, 10.16], [-2.94, -6.88, 10.94], [2.93, -3.26, 10.94], [5.77, -5.08, 11.01], [4.93, -4.21, 11.87], [-4.93, -5.95, 11.87], [2.29, -3.41, 13.31], [-2.29, -6.75, 13.31], [-4.33, -5.78, 14.17], [4.33, -4.38, 14.17], [-1.44, -7.62, 14.17], [2.29, -1.67, 15.03], [-2.29, -8.48, 15.03], [-3.73, -5.95, 16.46], [3.73, -4.21, 16.46], [2.89, -1.84, 17.32], [-2.89, -8.31, 17.32], [8.66, -5.08, 17.32], [-0.84, -9.29, 18.18], [0.84, -0.87, 18.18], [5.02, -3.58, 19.7], [-5.13, -6.76, 19.71], [-7.17, -5.79, 20.49], [-1.32, -9.32, 20.51], [4.27, -2.66, 20.57], [-3.49, -7.01, 21.48], [3.27, -3.44, 21.39], [-6.77, -5.79, 22.86], [5.83, -4.79, 22.22], [-3.05, -7.02, 23.9], [3.03, -3.44, 23.63], [5.98, -5.27, 23.61], [5.45, -4.23, 24.54], [-5.2, -6.09, 24.63], [2.29, -8.51, 6.87], [0.59, -6.73, 6.87], [-1.37, -5.85, 7.79], [-4.39, -4.27, 7.8], [1.44, -7.62, 7.7], [2.32, -6.75, 8.56], [0.58, -8.48, 8.57], [-0.85, -5.94, 10.16], [-4.92, -4.21, 10.16], [2.84, -6.88, 10.94], [0.04, -8.34, 10.94], [-5.77, -5.08, 11.01], [-6.62, -4.21, 11.87], [0.84, -5.95, 11.87], [-0.6, -8.48, 13.31], [3.49, -6.75, 13.31], [1.44, -5.78, 14.17], [-7.22, -4.38, 14.17], [4.33, -7.62, 14.17], [-0.6, -6.75, 15.03], [-5.17, -3.41, 15.03], [2.04, -5.95, 16.46], [0.84, -9.29, 16.46], [0.0, -6.92, 17.32], [2.89, -8.31, 17.32], [-2.89, -5.08, 17.32], [-3.73, -4.21, 18.18], [-2.04, -5.95, 18.18], [2.45, -8.31, 19.62], [0.54, -6.79, 19.67], [-1.61, -5.83, 20.53], [-4.32, -4.43, 20.5], [1.5, -7.58, 20.49], [2.24, -6.63, 21.38], [0.78, -8.58, 21.31], [-0.69, -6.57, 22.64], [-4.66, -4.56, 22.83], [2.93, -6.69, 23.7], [0.01, -8.7, 23.64], [-5.76, -5.07, 23.68], [-6.38, -3.94, 24.4], [0.83, -6.15, 24.5], [-1.67, -5.45, 43.53], [-0.01, -4.02, 42.48], [0.4, -6.19, 41.92], [-0.01, -4.02, 40.24], [1.64, -2.57, 39.68], [-1.66, -5.47, 38.63], [-2.06, -3.3, 37.27], [-1.65, -5.48, 36.24], [-0.01, -4.02, 35.69], [-1.65, -5.48, 33.97], [-0.01, -4.03, 33.43], [0.41, -6.2, 32.39], [-0.01, -4.06, 31.0], [1.68, -2.58, 29.99], [-1.67, -5.54, 29.38], [-2.0, -3.37, 27.78], [-1.65, -5.47, 27.09], [0.12, -3.82, 26.08], [-5.38, -6.18, 43.53], [-3.72, -4.74, 42.48], [-3.32, -6.91, 41.92], [-3.72, -4.75, 40.24], [-2.07, -3.29, 39.68], [-5.37, -6.2, 38.63], [-5.78, -4.03, 37.27], [-5.37, -6.21, 36.24], [-3.72, -4.75, 35.69], [-5.36, -6.21, 33.97], [-3.72, -4.75, 33.43], [-3.31, -6.93, 32.39], [-3.7, -4.76, 31.0], [-2.05, -3.34, 29.99], [-5.33, -6.21, 29.41], [-5.77, -4.09, 27.7], [-5.41, -6.22, 27.08], [-3.6, -4.56, 26.08], [-4.14, -2.55, 43.53], [6.18, -6.2, 42.48], [-2.08, -3.28, 41.92], [6.18, -6.2, 40.24], [7.83, -4.74, 39.68], [-4.13, -2.57, 38.63], [4.12, -5.48, 37.27], [-4.13, -2.58, 36.24], [6.18, -6.2, 35.69], [-4.13, -2.58, 33.97], [6.18, -6.2, 33.43], [-2.07, -3.3, 32.39], [6.18, -6.2, 31.0], [7.84, -4.74, 29.98], [-4.12, -2.58, 29.4], [4.14, -5.43, 27.72], [-4.09, -2.58, 27.21], [6.23, -6.32, 26.29], [-0.43, -1.82, 43.53], [-7.44, -5.47, 42.48], [1.63, -2.56, 41.92], [-7.43, -5.48, 40.24], [-5.78, -4.02, 39.68], [-0.42, -1.85, 38.63], [7.83, -4.76, 37.27], [-0.42, -1.85, 36.24], [-7.43, -5.47, 35.69], [-0.41, -1.85, 33.97], [-7.43, -5.48, 33.43], [1.64, -2.57, 32.39], [-7.4, -5.47, 31.0], [-5.77, -4.05, 29.96], [-0.41, -1.85, 29.47], [7.86, -4.75, 27.75], [-0.4, -1.86, 27.26], [-7.56, -5.62, 26.11], [0.81, -8.35, 43.53], [2.46, -6.92, 42.48], [-5.79, -4.01, 41.92], [2.47, -6.93, 40.24], [4.11, -5.47, 39.68], [0.82, -8.38, 38.63], [0.41, -6.21, 37.27], [0.82, -8.38, 36.24], [2.47, -6.92, 35.69], [0.82, -8.38, 33.97], [2.47, -6.93, 33.43], [-5.78, -4.02, 32.39], [2.48, -6.95, 31.0], [4.13, -5.47, 29.96], [0.84, -8.38, 29.38], [0.38, -6.22, 27.67], [0.85, -8.4, 27.13], [2.59, -6.92, 26.22], [2.04, -4.73, 43.53], [3.7, -3.29, 42.48], [4.11, -5.46, 41.92], [3.71, -3.3, 40.24], [-3.31, -6.92, 39.68], [2.06, -4.75, 38.63], [1.65, -2.58, 37.27], [2.06, -4.75, 36.24], [3.7, -3.3, 35.69], [2.06, -4.76, 33.97], [3.71, -3.3, 33.43], [4.12, -5.47, 32.39], [3.72, -3.32, 31.0], [-3.3, -6.95, 29.92], [2.04, -4.78, 29.42], [1.69, -2.58, 27.8], [2.03, -4.77, 27.19], [3.35, -3.41, 25.88], [5.76, -4.0, 43.53], [-1.25, -7.65, 42.48], [7.82, -4.73, 41.92], [-1.24, -7.65, 40.24], [0.4, -6.19, 39.68], [5.77, -4.02, 38.63], [-3.3, -6.93, 37.27], [5.77, -4.03, 36.24], [-1.24, -7.65, 35.69], [5.77, -4.03, 33.97], [-1.24, -7.65, 33.43], [7.83, -4.75, 32.39], [-1.22, -7.67, 31.01], [0.4, -6.23, 29.95], [5.78, -4.01, 29.39], [-3.32, -6.98, 27.54], [5.83, -4.09, 27.09], [-1.15, -7.81, 25.97]], "relaxed_positions_A": [[-0.6, -3.43, 6.87], [-2.29, -1.66, 6.87], [4.4, -5.85, 7.79], [1.38, -4.27, 7.8], [-1.44, -2.54, 7.7], [-0.57, -1.67, 8.56], [-2.31, -3.4, 8.57], [4.92, -5.94, 10.16], [0.85, -4.21, 10.16], [-0.05, -1.8, 10.94], [-2.84, -3.26, 10.94], [-0.0, -5.08, 11.01], [-0.84, -4.21, 11.87], [6.62, -5.95, 11.87], [-3.49, -3.41, 13.31], [0.6, -1.67, 13.31], [7.22, -5.78, 14.17], [-1.44, -4.38, 14.17], [1.44, -2.54, 14.17], [5.17, -6.75, 15.03], [0.6, -3.41, 15.03], [-0.84, -0.87, 16.46], [-2.04, -4.21, 16.46], [-2.89, -1.84, 17.32], [0.0, -3.24, 17.32], [2.89, -5.08, 17.32], [2.04, -4.21, 18.18], [3.73, -5.95, 18.18], [-0.74, -3.55, 19.59], [-2.2, -1.6, 19.63], [4.34, -5.97, 20.56], [1.26, -4.38, 20.53], [-1.45, -2.57, 20.48], [-0.47, -1.84, 21.31], [-2.39, -3.32, 21.35], [5.16, -6.52, 23.82], [0.18, -4.4, 22.91], [0.35, -2.26, 23.73], [-2.61, -3.51, 23.78], [-0.27, -5.61, 23.63], [-1.44, -5.29, 24.53], [7.41, -5.59, 23.92], [5.18, -3.43, 6.87], [-5.18, -6.73, 6.87], [-7.15, -5.85, 7.79], [7.15, -4.27, 7.8], [-4.33, -7.62, 7.7], [-3.45, -6.75, 8.56], [3.46, -3.4, 8.57], [-6.63, -5.94, 10.16], [6.63, -4.21, 10.16], [-2.94, -6.88, 10.94], [2.93, -3.26, 10.94], [5.77, -5.08, 11.01], [4.93, -4.21, 11.87], [-4.93, -5.95, 11.87], [2.29, -3.41, 13.31], [-2.29, -6.75, 13.31], [-4.33, -5.78, 14.17], [4.33, -4.38, 14.17], [-1.44, -7.62, 14.17], [2.29, -1.67, 15.03], [-2.29, -8.48, 15.03], [-3.73, -5.95, 16.46], [3.73, -4.21, 16.46], [2.89, -1.84, 17.32], [-2.89, -8.31, 17.32], [8.66, -5.08, 17.32], [-0.84, -9.29, 18.18], [0.84, -0.87, 18.18], [5.01, -3.6, 19.68], [-5.15, -6.78, 19.68], [-7.19, -5.79, 20.48], [-1.34, -9.38, 20.51], [4.25, -2.67, 20.54], [-3.51, -7.0, 21.45], [3.26, -3.44, 21.37], [-6.8, -5.76, 22.84], [5.82, -4.83, 22.23], [-3.09, -7.02, 23.84], [3.09, -3.46, 23.61], [5.99, -5.3, 23.61], [5.5, -4.23, 24.54], [-5.2, -6.07, 24.6], [2.29, -8.51, 6.87], [0.59, -6.73, 6.87], [-1.37, -5.85, 7.79], [-4.39, -4.27, 7.8], [1.44, -7.62, 7.7], [2.32, -6.75, 8.56], [0.58, -8.48, 8.57], [-0.85, -5.94, 10.16], [-4.92, -4.21, 10.16], [2.84, -6.88, 10.94], [0.04, -8.34, 10.94], [-5.77, -5.08, 11.01], [-6.62, -4.21, 11.87], [0.84, -5.95, 11.87], [-0.6, -8.48, 13.31], [3.49, -6.75, 13.31], [1.44, -5.78, 14.17], [-7.22, -4.38, 14.17], [4.33, -7.62, 14.17], [-0.6, -6.75, 15.03], [-5.17, -3.41, 15.03], [2.04, -5.95, 16.46], [0.84, -9.29, 16.46], [0.0, -6.92, 17.32], [2.89, -8.31, 17.32], [-2.89, -5.08, 17.32], [-3.73, -4.21, 18.18], [-2.04, -5.95, 18.18], [2.43, -8.33, 19.6], [0.55, -6.77, 19.64], [-1.6, -5.83, 20.52], [-4.33, -4.46, 20.47], [1.49, -7.59, 20.47], [2.24, -6.65, 21.36], [0.74, -8.57, 21.29], [-0.76, -6.61, 22.64], [-4.67, -4.56, 22.78], [2.92, -6.62, 23.68], [0.01, -8.73, 23.62], [-5.76, -5.06, 23.64], [-6.36, -3.91, 24.37], [0.81, -6.18, 24.45], [-1.66, -5.43, 43.47], [0.0, -4.0, 42.42], [0.41, -6.17, 41.86], [0.01, -4.0, 40.17], [1.65, -2.55, 39.62], [-1.64, -5.46, 38.57], [-2.05, -3.28, 37.21], [-1.64, -5.46, 36.17], [0.0, -4.0, 35.63], [-1.64, -5.46, 33.91], [0.01, -4.01, 33.36], [0.42, -6.18, 32.32], [-0.0, -4.04, 30.96], [1.69, -2.56, 29.95], [-1.67, -5.52, 29.35], [-1.97, -3.36, 27.73], [-1.66, -5.47, 27.05], [0.18, -3.74, 25.97], [-5.37, -6.16, 43.47], [-3.71, -4.73, 42.42], [-3.3, -6.89, 41.86], [-3.71, -4.73, 40.17], [-2.06, -3.27, 39.62], [-5.36, -6.18, 38.57], [-5.76, -4.01, 37.21], [-5.35, -6.19, 36.17], [-3.71, -4.73, 35.63], [-5.35, -6.19, 33.91], [-3.71, -4.73, 33.36], [-3.29, -6.91, 32.32], [-3.69, -4.73, 30.97], [-2.04, -3.33, 29.94], [-5.32, -6.18, 29.37], [-5.76, -4.07, 27.66], [-5.41, -6.19, 27.05], [-3.6, -4.54, 26.05], [-4.13, -2.53, 43.47], [6.19, -6.18, 42.42], [-2.07, -3.26, 41.86], [6.19, -6.18, 40.17], [7.84, -4.72, 39.62], [-4.12, -2.55, 38.57], [4.13, -5.46, 37.21], [-4.12, -2.56, 36.17], [6.19, -6.18, 35.63], [-4.12, -2.56, 33.91], [6.19, -6.18, 33.36], [-2.06, -3.28, 32.32], [6.19, -6.18, 30.96], [7.85, -4.72, 29.94], [-4.11, -2.56, 29.36], [4.14, -5.41, 27.68], [-4.08, -2.57, 27.17], [6.24, -6.3, 26.28], [-0.42, -1.8, 43.47], [-7.42, -5.45, 42.42], [1.64, -2.54, 41.86], [-7.42, -5.46, 40.17], [-5.77, -4.0, 39.62], [-0.41, -1.83, 38.57], [7.85, -4.74, 37.21], [-0.4, -1.83, 36.17], [-7.42, -5.45, 35.63], [-0.4, -1.83, 33.91], [-7.42, -5.46, 33.36], [1.65, -2.55, 32.32], [-7.39, -5.45, 30.96], [-5.75, -4.03, 29.92], [-0.4, -1.83, 29.43], [7.87, -4.73, 27.71], [-0.38, -1.84, 27.22], [-7.54, -5.59, 26.08], [0.82, -8.33, 43.47], [2.48, -6.9, 42.42], [-5.78, -3.99, 41.86], [2.48, -6.91, 40.17], [4.13, -5.45, 39.62], [0.83, -8.36, 38.57], [0.42, -6.19, 37.21], [0.83, -8.36, 36.17], [2.48, -6.91, 35.63], [0.83, -8.36, 33.91], [2.48, -6.91, 33.36], [-5.77, -4.0, 32.32], [2.49, -6.93, 30.96], [4.14, -5.45, 29.92], [0.85, -8.35, 29.34], [0.39, -6.19, 27.62], [0.86, -8.37, 27.09], [2.6, -6.9, 26.18], [2.05, -4.71, 43.47], [3.71, -3.27, 42.42], [4.12, -5.44, 41.86], [3.72, -3.28, 40.17], [-3.3, -6.9, 39.62], [2.07, -4.73, 38.57], [1.66, -2.56, 37.21], [2.07, -4.74, 36.17], [3.72, -3.28, 35.63], [2.07, -4.74, 33.91], [3.72, -3.28, 33.36], [4.13, -5.46, 32.32], [3.73, -3.3, 30.96], [-3.29, -6.93, 29.88], [2.05, -4.76, 29.39], [1.71, -2.57, 27.76], [2.05, -4.74, 27.15], [3.37, -3.38, 25.84], [5.77, -3.98, 43.47], [-1.24, -7.63, 42.42], [7.83, -4.72, 41.86], [-1.23, -7.63, 40.17], [0.41, -6.17, 39.62], [5.78, -4.0, 38.57], [-3.29, -6.91, 37.21], [5.78, -4.01, 36.17], [-1.23, -7.63, 35.63], [5.78, -4.01, 33.91], [-1.23, -7.63, 33.36], [7.84, -4.73, 32.32], [-1.21, -7.65, 30.97], [0.41, -6.21, 29.91], [5.79, -3.99, 29.36], [-3.32, -6.96, 27.51], [5.84, -4.07, 27.06], [-1.15, -7.8, 25.94]], "largest_force_eV_per_A": 0.048}, "notes_on_the_results": {"warnings": ["The slab of Ag₂SO₄ carries a field, by which its levels are put 0.12 eV higher at the interface than in its middle. The values are less sure for that.", "The joined cell has rearranged, moving an atom of O in Ag₂SO₄ by 1.2 Å, and another search could end elsewhere.", "Alone, the slab of Ag₂SO₄ has rearranged, moving an atom of O by 1.5 Å, much as in the joined cell. Its bare levels are that slab's, and the work is measured against it."]}, "run_times": ["structure search with the learned potential PET-MAD and D3 (252 atoms): 864 s on 16 vCPUs (Intel Xeon).", "r²SCAN+rVV10 potentials and edges of a bulk crystal in our DFT code, 2 runs (6 to 14 atoms): 7 to 11 s each on 16 vCPUs (AMD EPYC).", "HSE06 band edges of a bulk crystal in our DFT code, 2 runs (6 to 14 atoms): 9 to 24 s each on 16 vCPUs (AMD EPYC).", "r²SCAN+rVV10 relaxation of a slab in our DFT code, 3 runs (126 to 252 atoms): 63 to 702 s each on 16 vCPUs (AMD EPYC).", "r²SCAN+rVV10 single point of a slab in our DFT code (252 atoms): 265 s on 60 vCPUs (Intel Xeon).", "r²SCAN+rVV10 single point of a slab in our DFT code, 2 runs (126 atoms): 121 to 152 s each on 16 vCPUs (AMD EPYC)."]}